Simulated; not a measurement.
{"formula": "Sr2Ce2Ge2O", "space_group": "I4/mmm", "property": "magnetic ground state among collinear orders", "method": {"name": "r²SCAN", "program": "dft", "known_error": "On compounds of Ce, Yb and the actinides in our tests, it told rightly whether a magnet has a net moment or is an antiferromagnet in 29 of 41, and gave moments to 30 of 43 that have no magnetic order. Its competing phases and elements may have used any of our builds. Put on one zero, their energies agreed within 0.13 meV per atom in nine of ten, but about one magnetic run in fifty ended in another state."}, "notes": ["The moments are spins alone, and a site's is that within a sphere whose radius is about 0.4 of its atom's shortest bond.", "The polarisation is averaged over about 0.1 eV.", "r²SCAN leaves the 4f electron of trivalent Ce at the Fermi level, which can make an insulator a metal. A partly filled 4f shell has several states in r²SCAN, and a calculation can end in one that is up to 0.1 eV per atom above the lowest.", "r²SCAN can give a metal moments that are too large, or that the real one lacks, and can choose the wrong order.", "The moment on Ce is the spin alone, without the orbital moment, which opposes the spin and is usually larger."], "caution": "Some of these results are doubtful; see the notes after them.", "values": {"magnetic_order": "ferromagnetic", "kind_of_order_is_decided_in_this_method": false, "net_moment_μB_per_formula_unit": 1.97, "magnetisation_T": 0.12, "site_moments_μB": {"Ce": 0.89, "Ge": -0.03}, "spin_polarisation_at_fermi_level_percent": 80, "list_of_orders_from_another_structure_or_filling": [{"order": "spins opposed in half of the Ce–Ce pairs at 3.40 Å, none of the bridged Ce–Ce pairs at 4.80 Å and half of the Ce–Ce pairs at 8.27 Å", "energy_meV_per_magnetic_atom": -44}, {"order": "parallel spins", "energy_meV_per_magnetic_atom": 0}, {"order": "spins opposed in none of the Ce–Ce pairs at 3.40 Å, none of the bridged Ce–Ce pairs at 4.80 Å and all of the Ce–Ce pairs at 8.27 Å", "energy_meV_per_magnetic_atom": 0.4}, {"order": "spins opposed in half of the Ce–Ce pairs at 3.40 Å, all of the bridged Ce–Ce pairs at 4.80 Å and half of the Ce–Ce pairs at 8.27 Å", "energy_meV_per_magnetic_atom": 2.3}]}, "structure": {"cell": {"a": 4.818, "c": 16.611}, "sites": [["Sr", "4e", 0, 0, 0.18], ["Ce", "4c", 0, 0.5, 0], ["Ge", "4e", 0, 0, 0.3744], ["O", "2a", 0, 0, 0]], "relaxed_in": "r²SCAN", "starting_structure": "a guess, made by putting other elements into another crystal's structure, and relaxing or resizing it with learned potentials"}, "ground_state": {"method": "r²SCAN", "program": "dft", "energy_above_hull_meV_per_atom": 0}, "notes_on_the_results": {"notes": ["By their coarse meshes of k-points, the list's energies can be several meV off.", "The magnetic order is undecided, since an order that lay near or below parallel spins in rougher runs has no final run on this structure. The values are for the lowest that has one. The pairs that O bridges at over 140° are Ce–O–Ce at 4.82 Å (180°).", "This is the lowest state found from nine collinear starts. The list's distances and energies, per Ce, are from rougher runs with fewer k-points, on the structure to which parallel spins first relaxed. With the two compared states relaxed and with the full k-points, the best other state (spins opposed in all of the Ce–Ce pairs at 3.40 Å, none of bridged Ce–Ce at 4.80 Å and all of Ce–Ce at 8.27 Å) lies 22 meV per Ce higher. The list leaves out further states, from +2.8 up.", "Parallel spins gain 59 meV per Ce in another structure, to which an opposed order led. Much of that gain may come from another filling of the f orbitals, and not from the atoms' moves.", "Another order, which lay 0.4 meV per Ce above parallel spins in the rougher runs, has no final run on this state's structure. So their lead may be smaller.", "The list is from before parallel spins gained 59 meV per Ce, so its differences hold much of that gain, and aren't couplings of the spins."]}}